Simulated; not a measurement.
{"formula": "Cu2PdF8", "space_group": "P2_1/c", "property": "effective masses", "method": {"name": "r²SCAN without spin–orbit coupling or phonons, as the bare bands' conductivity masses, averaged over each edge's carriers at 300 K", "program": "The DFT code and BoltzTraP2 26.3.1"}, "notes": ["A carrier's mass is the harmonic mean over directions.", "The distance to the next band is the least at one k-point, among the states within 0.1 eV of the edge.", "The moments are held in their order, which a real crystal may have lost at 300 K. Another order, even of nearly the same energy, can halve or double a heavy mass.", "Values are capped at 50 mₑ. A heavier mass is only rough, and the interpolation's noise can make it far too light.", "The remaining notes are on the crystal's structure and ground state.", "r²SCAN can choose the wrong magnetic order, or give one to a crystal that really has none."], "caution": "Some of these results are doubtful; see the notes after them.", "structure": {"cell": {"a": 4.92, "b": 11.691, "c": 5.246, "beta": 114.32}, "sites": [["Cu", "4e", 0.3034, 0.1701, 0.6132], ["Pd", "2a", 0, 0, 0], ["F", "4e", 0.0014, 0.5915, 0.1929], ["F", "4e", 0.0777, 0.1381, 0.8343], ["F", "4e", 0.5055, 0.7204, 0.1097], ["F", "4e", 0.5831, 0.0304, 0.7874]], "relaxed_in": "r²SCAN", "starting_structure": "a guess, made by putting other elements into another crystal's structure, and relaxing or resizing it with learned potentials"}, "values": {"electron_mass_mₑ": 17, "electron_masses_by_direction_mₑ": {"along c": 6.5, "along b": "over 50", "normal to the bc plane": "over 50"}, "electron_density_of_states_mass_mₑ": 15, "effective_density_of_conduction_states_at_300_K_per_cm3": 1.5e+21, "distance_to_the_next_conduction_band_of_its_spin_eV": 0.0, "hole_mass_mₑ": 49, "hole_masses_by_direction_mₑ": {"at 2° from [101]": 39, "along b": 44, "at 6° from [10−1]": "over 50"}, "hole_density_of_states_mass_mₑ": 27, "effective_density_of_valence_states_at_300_K_per_cm3": 3.5e+21, "distance_to_the_next_valence_band_of_its_spin_eV": 0.0}, "ground_state": {"method": "r²SCAN", "program": "dft", "energy_above_hull_meV_per_atom": 27, "magnetic_order": "antiferromagnetic"}, "notes_on_the_results": {"notes": ["Electrons: 6.52 mₑ along c, 63 along b and 130 normal to the bc plane, with a harmonic mean of 16.9. Their density-of-states mass, with all bands and valleys, is 15.4 mₑ. At the edge's own wavevector, the next band of its spin lies 0.02 eV higher. Among the states within 0.1 eV of the edge, that vertical distance falls to zero.", "Holes: 39.2 mₑ at 2° from [101], 44.0 along b and 75 at 6° from [10−1], with a harmonic mean of 48.8. Their density-of-states mass, with all bands and valleys, is 27.1 mₑ. Two bands of one spin meet at the edge, to within 5 meV.", "The gap of these bands, 0.92 eV, is well under HSE06's, 2.83, but HSE06 can overstate the gaps of such compounds, so either may be the nearer.", "The magnetic cell is twice as large as the crystal's primitive cell. That folds the bands, so the next band can be the same one, brought from another wavevector.", "The interpolation failed our checks on a uniform k-mesh of 108 points, so these masses are from one of 264, with any finer points near the band edges.", "The remaining notes are on the crystal's structure and ground state.", "The crystal's relaxation moved far from the starting structure.", "Without a U, the gap in r²SCAN of a compound with moments on an open d shell can be several times too narrow."], "on_the_method": {"known_error": "We have no test on magnets or on bands as narrow as its electrons' and holes', whose masses depend strongly on the functional, and whose real carriers often hop as small polarons."}}, "run_times": {"this_property": ["r²SCAN single point with band energies, 21 runs (44 atoms, 84 k-points, spin-polarised): from 30 s (bands at 1 k-point) to 3.3 min (bands at 169 k-points) on 16 vCPUs (AMD EPYC), summing to 47 min.", "BoltzTraP2, band interpolation and Boltzmann transport, 2 runs (44 atoms, 20 bands): 8 s (193 irreducible k-points) and 13 s (1,315 irreducible k-points) on 4 vCPUs (AMD EPYC).", "Together these used 13 vCPU-hours."]}}